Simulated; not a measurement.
{"property": "how strain changes a point defect's energies", "host": "monoclinic HfO2", "formula": "HfO2", "defect": "Al on a site of Hf paired with an interstitial Li", "symbol": "Al_Hf–Li_i", "method": "Plane-wave PAW DFT, in a supercell of 144 sites with one k-point away from Γ, Gaussian smearing of 0.01 eV and no symmetry, at 0 K and without vibrations, dispersion or spin–orbit coupling. Each charge starts from its own lowest site, structure and spin, which a search of many sites, rebonded shapes and random moves had found in r²SCAN and HSE06, without strain and with an older build. HSE06 relaxed the atoms to 0.005 eV/Å without strain, and to 0.01 at each strain of the series. DD-r²SCAN and r²SCAN each moved the atoms again, without strain. Each method has its own lattice and elastic constants, and its cutoff's middle is 510 eV in HSE06, 570 eV in DD-r²SCAN and 570 eV in r²SCAN. DD-r²SCAN is a dielectric-dependent global hybrid on r²SCAN, whose 22.0% of exact exchange is the inverse of r²SCAN's optical permittivity. Each relaxed cell was searched for lower electronic states, with an open shell's net spin held. A strained one starts from the unstrained structure and magnetic order, so another form may come lower under strain. Dipoles come from the stress less the perfect supercell's, averaged over the defect's own symmetry. Charged formation energies have Kumagai and Oba's correction, with r²SCAN's static permittivity and its slope in the strain. Their dipoles take the band edge's own slope, in place of the program's estimated offset.", "known_error": "Against measurements, and as a share of their mean size, HSE06 missed the volumes of 12 dopants in Si, Ge, GaAs and diamond by 20% on average, the pressure shifts of 16 levels in Si, Ge, GaAs and InP by 19%, and the traceless dipoles of 6 defects in Si and diamond by 26%, with every clear sign right. Most of those levels' shifts are largely the band's own. No other host was checked, and so no oxide or nitride.", "definitions": "Strain and stress are positive in tension. The conventional cell's a lies along x and its b in the plane of x and y, and tensors are listed as xx, yy, zz, yz, xz and xy. The elastic dipole is minus the formation energy's slope in the strain, with the atoms' chemical potentials fixed. The relaxation volume is that energy's slope in the pressure, where 1 Å³ is 6.24 meV/GPa. It's the crystal's change of volume at a fixed number of sites. An atom's listed neighbours are only its nearest, and may leave out bonds that are over about a tenth longer. A charged defect's values depend on where its electrons go, and have the Fermi level tied to the valence band's top unless they name the conduction band. Where a strain splits either edge, dipoles and slopes take its mean, while the series takes the highest valence state and the lowest conduction one. Under biaxial strain the crystal is a film on the named plane with a free face, and under uniaxial stress a bar along the named direction with free sides, both by linear elasticity. The values hold only for the printed form and its copies under the host's symmetry. Any form on an unlike site or along an unlike bond wasn't strained, though it can lie close in energy and have slopes of the other sign.", "notes": ["By the search it can also take the charge -1, at which it wasn't strained.", "All the methods share a supercell and k-point that needn't have the host's symmetry. Where an unpaired electron has nearly equal orbitals to choose from, that can pick one or turn the dipole."], "host_crystal": {"space_group": "P2_1/c", "a_b_c_Å": {"HSE06": [5.127, 5.174, 5.302], "DD-r²SCAN": [5.102, 5.164, 5.274], "r²SCAN": [5.113, 5.182, 5.295]}, "β_in_HSE06_degrees": 99.6, "volume_per_atom_Å3": {"HSE06": 11.56, "DD-r²SCAN": 11.42, "r²SCAN": 11.53}, "bulk_modulus_GPa": {"HSE06": 209, "DD-r²SCAN": 202, "r²SCAN": 195}, "elastic_constants_in_HSE06_GPa": {"C11": 358, "C12": 180, "C13": 107, "C15": 45, "C22": 421, "C23": 174, "C25": -9, "C33": 305, "C35": 2, "C44": 97, "C46": -11, "C55": 101, "C66": 141}, "band_gap_eV": {"HSE06": 5.72, "DD-r²SCAN": 6.59, "r²SCAN": 4.59}, "gap_under_pressure_meV_per_GPa": {"HSE06": 0.4, "DD-r²SCAN": 7.8, "r²SCAN": 5.4}, "dipole_to_add_per_unit_charge_for_the_conduction_band_in_HSE06_eV": [0.9, 1.7, -2.1, 0.0, -2.7, 0.0]}, "states": [{"charge": 1, "net_spin_μB": 1, "structure_in_HSE06": {"point_group_within_0.04_Å": "1", "in_words": "One Al has 5 O at 1.82 to 1.95 Å and 1 Li at 2.41 Å, and lies 0.49 Å from a site of Hf, which in the perfect crystal has 7 neighbours at a mean 2.15 Å. One Li lies between the sites, with 5 O at 1.87 to 2.09 Å and 1 Al at 2.41 Å. The host's other largest moves are O by 0.60 Å. The largest moments, in μB, are 0.49 on O and 0.42 on O.", "nearest_atoms_Å": ["Li -0.55 -0.19 1.07", "Al 0.53 0.17 -1.06", "O -0.23 0.92 -2.53", "O -1.59 -1.59 1.73", "O 1.55 -1.23 -1.77", "O -0.14 1.45 0.18", "O -1.11 -0.77 -0.85", "O 1.16 -1.11 0.87", "O 2.04 1.31 -1.52", "O -1.08 0.87 2.70", "O 1.75 1.46 1.23"]}, "Bader_charges_and_volumes_in_HSE06": "Al +2.58 e and 3.4 Å³; Li +0.88 e and 2.6 Å³; the perfect host's Hf +2.77 e and 9.8 Å³; the perfect host's O -1.39 e and 12.5 Å³", "elastic_dipole_eV": {"HSE06": [-6.2, -3.0, 2.9, -1.5, 0.3, 1.5], "DD-r²SCAN": [-7.2, -3.7, 2.4, -1.0, 0.1, 1.8], "r²SCAN": [-7.7, -4.3, 1.6, -1.5, 0.0, 3.1]}, "relaxation_volume_Å3": {"HSE06": -1.2, "DD-r²SCAN": -1.6, "r²SCAN": -2.2}, "relaxation_volume_with_the_Fermi_level_at_the_conduction_band_Å3": {"HSE06": -1.1, "DD-r²SCAN": -0.3, "r²SCAN": -1.3}, "slopes_of_the_formation_energy": {"meV_per_%_of_biaxial_strain": {"(0 0 1)": {"HSE06": 120, "DD-r²SCAN": 132, "r²SCAN": 136}}, "meV_per_%_of_strain_under_uniaxial_stress": {"[1 0 0]": {"HSE06": 56, "DD-r²SCAN": 59, "r²SCAN": 62}}}}, {"charge": 0, "net_spin_μB": 0, "structure_in_HSE06": {"point_group_within_0.1_Å": "1", "in_words": "One Al has 5 O at 1.82 to 2.02 Å and 1 Li at 2.37 Å, and lies 0.45 Å from a site of Hf, which in the perfect crystal has 7 neighbours at a mean 2.15 Å. One Li lies between the sites, with 5 O at 1.88 to 2.07 Å, 1 Al at 2.37 Å and 1 Hf at 2.73 Å. The host's other largest moves are O by 0.30 Å.", "nearest_atoms_Å": ["Li -0.55 -0.21 1.04", "Al 0.53 0.19 -1.02", "O -0.17 0.86 -2.56", "O -1.54 -1.65 1.72", "O -1.05 -0.84 -0.87", "O 2.05 1.27 -1.49", "O -1.00 0.80 2.69", "O 1.60 -1.27 -1.77", "O 1.20 -1.12 0.84", "O -0.45 1.54 0.11", "Hf -2.83 -0.22 2.53", "O 1.90 1.42 1.26"]}, "Bader_charges_and_volumes_in_HSE06": "Al +2.58 e and 3.5 Å³; Li +0.88 e and 2.6 Å³", "elastic_dipole_eV": {"HSE06": [-5.5, -9.2, -0.7, -0.9, 1.7, 5.7], "DD-r²SCAN": [-5.3, -10.0, 0.0, -0.9, 1.5, 5.9], "r²SCAN": [-4.7, -9.4, 0.1, -0.6, 1.3, 5.8]}, "relaxation_volume_Å3": {"HSE06": -3.1, "DD-r²SCAN": -2.5, "r²SCAN": -2.3}, "slopes_of_the_formation_energy": {"meV_per_%_of_biaxial_strain": {"(0 0 1)": {"HSE06": 146, "DD-r²SCAN": 159, "r²SCAN": 146}}, "meV_per_%_of_strain_under_uniaxial_stress": {"[1 0 0]": {"HSE06": 27, "DD-r²SCAN": 20, "r²SCAN": 17}}}}], "levels": [{"transition": "(+1/0)", "above_the_valence_band_eV": {"HSE06": 0.64, "DD-r²SCAN": 1.04, "r²SCAN": 0.01}, "growth_of_its_distance_from_the_valence_band_meV_per_GPa": {"HSE06": -12, "DD-r²SCAN": -6, "r²SCAN": -1}, "growth_of_its_distance_from_the_conduction_band_meV_per_GPa": {"HSE06": 12, "DD-r²SCAN": 13, "r²SCAN": 6}}], "agreement_of_the_methods": "Each of the defect's volumes and slopes has 3 methods. Of the 9 that aren't close to zero, they agree on every sign, and their range is a median 38% of the largest size. They agree on the order of the charges' volumes.", "series_in_HSE06": {"hydrostatic_pressure": {"volume_change_%": [-1.5, 0.0, 1.5], "pressure_GPa": [3.05, 0.0, -3.16], "band_gap_eV": [5.732, 5.718, 5.723], "charge_+1": {"change_in_formation_energy_meV": [-32, 0, 12], "the_same_at_the_conduction_band_meV": [-18, 0, 17], "mean_distance_from_Al_to_its_5_nearest_O_Å": [1.886, 1.888, 1.89], "mean_distance_from_Li_to_its_5_nearest_O_Å": [1.955, 1.967, 1.979]}, "charge_0": {"change_in_formation_energy_meV": [-56, 0, 60], "mean_distance_from_Al_to_its_5_nearest_O_Å": [1.914, 1.921, 1.927], "mean_distance_from_Li_to_its_5_nearest_O_Å": [1.967, 1.979, 1.993]}, "(+1/0)_above_the_valence_band_eV": [0.616, 0.639, 0.687]}, "biaxial_strain_on_(0 0 1)": {"strain_%": [-2.0, -1.0, 0.0, 1.0, 2.0], "stress_GPa": [-8.91, -4.41, 0.0, 4.24, 8.28], "volume_change_per_unit_strain": 1.08, "band_gap_eV": [5.882, 5.782, 5.718, 5.67, 5.63], "rise_of_the_valence_top_beyond_its_mean_slope_meV": [-37, -8, 0, -7, -28], "charge_+1": {"change_in_formation_energy_meV": [-310, -137, 0, 102, 168], "the_same_at_the_conduction_band_meV": [-146, -73, 0, 54, 80], "mean_distance_from_Al_to_its_5_nearest_O_Å": [1.871, 1.879, 1.888, 1.898, 1.91], "mean_distance_from_Li_to_its_5_nearest_O_Å": [1.96, 1.963, 1.967, 1.971, 1.975]}, "charge_0": {"change_in_formation_energy_meV": [-312, -152, 0, 138, 239], "mean_distance_from_Al_to_its_5_nearest_O_Å": [1.894, 1.907, 1.921, 1.945, 1.989], "mean_distance_from_Li_to_its_5_nearest_O_Å": [1.968, 1.973, 1.979, 1.984, 1.995]}, "(+1/0)_above_the_valence_band_eV": [0.638, 0.624, 0.639, 0.675, 0.711]}, "uniaxial_stress_along_[1 0 0]": {"strain_%": [-1.0, 0.0, 1.0], "stress_GPa": [-2.48, 0.0, 2.59], "volume_change_per_unit_strain": 0.49, "band_gap_eV": [5.737, 5.718, 5.7], "charge_+1": {"change_in_formation_energy_meV": [-58, 0, 52], "the_same_at_the_conduction_band_meV": [-39, 0, 34], "mean_distance_from_Al_to_its_5_nearest_O_Å": [1.885, 1.888, 1.892], "mean_distance_from_Li_to_its_5_nearest_O_Å": [1.965, 1.967, 1.968]}, "charge_0": {"change_in_formation_energy_meV": [-25, 0, 28], "mean_distance_from_Al_to_its_5_nearest_O_Å": [1.912, 1.921, 1.934], "mean_distance_from_Li_to_its_5_nearest_O_Å": [1.979, 1.979, 1.979]}, "(+1/0)_above_the_valence_band_eV": [0.673, 0.639, 0.615]}}, "run_times": ["HSE06 relaxation and search for lower states of the perfect supercell, in the DFT code (144 atoms): 42 s on one H200.", "HSE06 relaxation and search for lower states, in the DFT code, 2 runs (145 atoms): 42 to 50 s each on one H100.", "HSE06 relaxations and searches for lower states under strain of the perfect supercell, in the DFT code, 2 runs (144 atoms): 76 to 92 s each on one H200.", "HSE06 relaxations and searches for lower states under strain of the perfect supercell, in the DFT code (144 atoms): 138 s on one H100.", "HSE06 relaxations and searches for lower states under strain, in the DFT code, 2 runs (145 atoms): 280 to 303 s each on one H100.", "DD-r²SCAN relaxation and search for lower states of the perfect supercell, in the DFT code (144 atoms): 56 s on one H200.", "DD-r²SCAN relaxation and search for lower states, in the DFT code, 2 runs (145 atoms): 64 to 67 s each on one H100.", "r²SCAN relaxation and search for lower states of the perfect supercell, in the DFT code (144 atoms): 178 s on 16 vCPUs (AMD EPYC).", "r²SCAN relaxation and search for lower states, in the DFT code, 2 runs (145 atoms): 228 to 232 s each on 16 vCPUs (AMD EPYC, Intel Xeon)."]}